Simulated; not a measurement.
{"property": "nucleation of a metal on a surface: a small cluster, flat against heaped", "metal": "Ag", "atoms": 6, "substrate": "bare InP(110)", "series": ["Ag clusters on bare InP(110), by the number of atoms", "Clusters of 6 atoms on bare InP(110), by the metal", "Clusters of 6 Ag atoms, by the substrate"], "slab": "The slab was cut from the bulk crystal, with 5 atomic layers and a bare, relaxed back. The lowest 2 are held. Its cell has 60 atoms.", "method": "Plane-wave PAW DFT, with a dipole correction, a 2×2 k-mesh shifted off Γ and 0.03 eV of Gaussian smearing, from which the energies are extrapolated to none. r²SCAN+rVV10 (cutoff 450 eV) chose the structures. PBEsol (420 eV) and rev-vdW-DF2 (420 eV) relaxed those again wherever they give a value, with no wider search. All are on r²SCAN+rVV10's lattice. HSE06+D3(BJ) (420 eV) gives single points on r²SCAN+rVV10's structures. In the DFT code each final energy had a search for lower electronic states with collinear spins, which doesn't try every magnetic order. There is no spin–orbit, zero-point or thermal term, and no vibrations were calculated. The free atom is in each method's lowest state, which needn't be the real atom's.", "search": "The learned potentials PET-MAD-S v1.6.0 and PET-OMat-S v1.0.0 (with D3) and a third one relaxed 490 random, grown and altered starts, and any that split or came within 4.3 Å of its periodic image was dropped. r²SCAN+rVV10 at 450 eV on a 1×1 k-mesh shifted off Γ began to relax 22 of their low structures, and went on with 8, of which 3 had the full settings. A potential also chose some of the relaxations' steps, but every structure here ends on DFT's own forces (at most 0.06 eV/Å, or 0.08 in the other relaxed methods).", "definitions": "A cluster is heaped if an atom sits on top of others, or stands over 1.2 Å above one and clearly further from the slab, so an upright one counts. Any other is called flat, and can be tilted, puckered or even three-dimensional. Either may be a saddle. One under which a bond of the slab has parted counts apart, as reacted. Reactions, alloying and defects weren't searched for. But for their difference, the energies are of the lower of flat and heaped, and a positive binding is a gain.", "known_errors": "This method missed our own marks against measurements. In r²SCAN+rVV10, dimers' binding on metals had a median error of 47% (0.09 eV; always guessing the measured median gives 34%), too strong in 6 of 14, with the right sign in 10 of 11 changes over 0.1 eV. Lone atoms' binding, nearly all on metals, had a median error of 26% (0.53 eV; always guessing the measured median gives 15%), too strong in 21 of 26, with the right sign in 48 of 62 changes over 0.1 eV. Whether the flat cluster of six is the lower gave the observed wetting in 50 of 59 pairs, and wrongly said 'wets' in 9 and 'does not wet' in 0, while guessing that metals alone are wetted gets 50. No nitride, silica or passivated face was among these. A search of twice the effort from another seed, on 25 random pairs of this sort, ended over 0.1 eV lower for 8 of 129 structures and as much higher for 1 (by at most 1.2 eV, or 11% of that one's binding against free atoms). It found 6 forms that the first hadn't, and missed 3. With a denser mesh (and a metal one layer thicker) or a wider sheet, the binding per atom of 12 clusters of four against free atoms moved by at most 0.09 eV (2%). Heaped less flat moved by at most 0.11 eV (10% of its mean size), but for one case whose new search missed the lowest heap, by 2.0 eV.", "doubts": ["Some of these results are doubtful; see the notes after them."], "energies_eV": {"heaped less flat, for the whole cluster (positive if flat is lower)": {"r²SCAN+rVV10": 0.02, "PBEsol": 0.09, "rev-vdW-DF2": -0.13, "HSE06+D3(BJ)": 0.01}, "binding per atom, against lone adatoms": {"r²SCAN+rVV10": 0.5, "PBEsol": 0.49, "rev-vdW-DF2": 0.48, "HSE06+D3(BJ)": 0.53}, "binding of the last atom, against a lone adatom": {"r²SCAN+rVV10": 0.55, "PBEsol": 0.65, "rev-vdW-DF2": 0.62}, "energy per atom over the bulk metal": {"r²SCAN+rVV10": 0.72, "PBEsol": 0.64, "rev-vdW-DF2": 0.59}, "binding per atom, against free atoms": {"r²SCAN+rVV10": 2.45, "PBEsol": 2.44, "rev-vdW-DF2": 2.18, "HSE06+D3(BJ)": 2.31}, "binding against two clusters, of 4 and 2 atoms": {"r²SCAN+rVV10": -0.2, "PBEsol": -0.33, "rev-vdW-DF2": -0.04, "HSE06+D3(BJ)": -0.33}, "binding against two clusters, of 3 and 3 atoms": {"r²SCAN+rVV10": 0.47, "PBEsol": 0.37, "rev-vdW-DF2": 0.5}}, "agreement_on_the_sign": {"heaped less flat, for the whole cluster (positive if flat is lower)": "the methods disagree", "binding per atom, against lone adatoms": "all 4 methods agree"}, "structures_in_r²SCAN+rVV10": {"surface_cell_ang": [[12.49, 0.0], [0.0, 11.77]], "flat": {"shape": "three-dimensional", "raised_atoms": 0, "distances_between_neighbours_ang": [2.63, 2.72, 2.78, 2.78, 2.9, 2.95, 2.97], "each_atom's_nearest_in_the_slab_ang": ["P 2.39", "P 2.62, P 2.74, In 2.78", "P 2.61, In 2.77", "In 2.76, In 2.77", "P 2.60, In 2.77", "P 2.65, In 2.68"], "heights_over_the_clean_slab's_highest_atom_but_H_ang": [1.6, 0.92, 0.97, 1.24, 0.99, 1.63], "largest_move_of_a_slab_atom_but_H_ang": 0.79, "bader_charge_e": 0.15, "atoms'_Hirshfeld_moments_muB": [0.0, 0.0, 0.0, 0.0, 0.0, 0.0], "moment_of_the_cell_muB": 0.0, "highest_filled_and_lowest_empty_level_on_the_mesh_from_the_vacuum_eV": [-4.74, -3.59], "binding_within_the_cluster_lifted_off_and_frozen_eV": 7.02, "binding_of_that_frozen_cluster_to_the_slab_eV": 7.69, "distance_to_its_periodic_image_ang": 4.5, "atoms_from_its_middle_ang": ["Ag 0.43 0.55 0.37", "Ag -1.55 -4.58 -0.30", "Ag 2.90 1.67 -0.25", "Ag 0.42 3.15 0.01", "Ag -2.08 1.59 -0.23", "Ag -0.13 -2.37 0.40"], "nearest_slab_atoms_ang": ["P 0.33 -0.74 -1.64", "P -3.66 -0.22 -1.22", "P 4.45 -0.19 -1.23", "P 0.34 -6.17 -1.18", "In -1.99 -2.12 -1.51", "P -3.63 -6.12 -1.22", "In -1.72 4.02 -1.51", "In 2.59 4.20 -1.36", "P 2.50 2.64 -3.48"]}, "heaped": {"shape": "three-dimensional", "raised_atoms": 1, "distances_between_neighbours_ang": [2.64, 2.69, 2.71, 2.73, 2.81, 2.81, 2.83, 2.86], "each_atom's_nearest_in_the_slab_ang": ["P 2.45", "P 2.45", "In 2.74", "P 4.21", "P 2.38", "P 2.50, In 2.71"], "heights_over_the_clean_slab's_highest_atom_but_H_ang": [1.01, 1.03, 2.34, 3.75, 1.86, 1.29], "largest_move_of_a_slab_atom_but_H_ang": 1.04, "bader_charge_e": 0.15, "atoms'_Hirshfeld_moments_muB": [0.0, 0.0, 0.0, 0.0, 0.0, 0.0], "moment_of_the_cell_muB": 0.0, "highest_filled_and_lowest_empty_level_on_the_mesh_from_the_vacuum_eV": [-4.62, -3.24], "binding_within_the_cluster_lifted_off_and_frozen_eV": 7.43, "binding_of_that_frozen_cluster_to_the_slab_eV": 7.26, "distance_to_its_periodic_image_ang": 6.2, "atoms_from_its_middle_ang": ["Ag -1.36 -2.73 -0.87", "Ag 1.32 -2.81 -0.85", "Ag 0.04 -0.68 0.46", "Ag -0.41 1.59 1.87", "Ag 1.42 1.77 -0.02", "Ag -1.02 2.86 -0.59"], "nearest_slab_atoms_ang": ["P 2.13 0.93 -2.14", "P 1.96 -4.91 -1.92", "P -2.02 -4.82 -1.95", "P -1.99 1.04 -1.99", "In -0.08 5.13 -1.71", "In 0.02 -0.54 -2.28"]}}, "states_in_HSE06+D3(BJ)": {"flat": {"moment_of_the_cell_muB": 0.0, "highest_filled_and_lowest_empty_level_on_the_mesh_from_the_vacuum_eV": [-4.81, -3.32]}, "heaped": {"moment_of_the_cell_muB": 0.0, "highest_filled_and_lowest_empty_level_on_the_mesh_from_the_vacuum_eV": [-4.65, -2.96]}, "clean slab": {"band_edges_from_the_vacuum_on_a_2x2_mesh_through_Gamma_eV": [-5.6, -3.9]}, "D3's_part_of_heaped_less_flat_which_can_jump_with_coordination_eV": 0.35}, "lone_adatom": {"binding_against_the_free_atom_eV": {"r²SCAN+rVV10": 1.96, "PBEsol": 1.95, "rev-vdW-DF2": 1.7, "HSE06+D3(BJ)": 1.78}, "in_r²SCAN+rVV10": {"each_atom's_nearest_in_the_slab_ang": ["P 2.66, P 2.70, In 2.82"], "heights_over_the_clean_slab's_highest_atom_but_H_ang": [0.6], "largest_move_of_a_slab_atom_but_H_ang": 0.48, "bader_charge_e": 0.13, "atoms'_Hirshfeld_moments_muB": [0.3], "moment_of_the_cell_muB": 1.0, "highest_filled_and_lowest_empty_level_on_the_mesh_from_the_vacuum_eV": [-4.81, -4.2]}}, "free_atom's_unpaired_electrons": {"r²SCAN+rVV10": 1.0, "PBEsol": 1.0, "rev-vdW-DF2": 1.0, "HSE06+D3(BJ)": 1.0}, "bulk_metal_cohesive_energy_eV": {"r²SCAN+rVV10": 3.17, "PBEsol": 3.09, "rev-vdW-DF2": 2.77}, "clean_slab_in_r²SCAN+rVV10": {"band_edges_from_the_vacuum_on_a_2x2_mesh_through_Gamma_eV": [-5.41, -4.07]}, "other_runs": "Those of the lone adatom, the clean slab and the other references are in this pair's record of two atoms, and each smaller cluster's in its own.", "notes_on_the_results": {"doubts": ["Under the flat cluster of 5, a slab atom over 4.5 Å away moved by 0.7 Å, so its energy may include a change of the surface itself.", "The lowest cluster of 4 lies at another depth than this size's, by over 1.5 Å. So a binding that counts from such a one includes a change of place, and can be large and of either sign.", "With 6 Ag a learned potential gave a lower structure that came too near its periodic image, such as an endless chain, so a larger cell may hold a lower and longer shape.", "With 5 Ag a reacted structure lies lower in r²SCAN+rVV10, so the intact ones that the energies use are only metastable."]}, "run_times": ["relaxations with a learned potential, and not DFT, 5 runs (66 atoms): 1 to 23 s each on one shared H100.", "search for a cluster's structures on the learned potential PET-MAD-S v1.6.0 (66 atoms): 392 s on 8 vCPUs (AMD EPYC).", "search for a cluster's structures on the learned potential PET-OMat-S v1.0.0 (66 atoms): 233 s on 8 vCPUs (AMD EPYC).", "r²SCAN+rVV10 points of a first look at a cluster, in the DFT code, 8 runs (66 atoms): 155 to 242 s each on 8 vCPUs (AMD EPYC 9755, Intel Xeon).", "r²SCAN+rVV10 points of a first look at a cluster (first steps chosen on PET-MAD-S v1.6.0, corrected to them), in the DFT code, 8 runs (66 atoms): 199 to 916 s each on 8 vCPUs (AMD EPYC 9755).", "r²SCAN+rVV10 points of a first look at a cluster (first steps chosen on PET-OMat-S v1.0.0, corrected to them), in the DFT code, 6 runs (66 atoms): 152 to 263 s each on 8 vCPUs (AMD EPYC 9755).", "r²SCAN+rVV10 points that relax a cluster, in the DFT code, 4 runs (66 atoms): 36 to 49 s each on 8 vCPUs (AMD EPYC 9755, Intel Xeon).", "r²SCAN+rVV10 points that relax a cluster (first steps chosen on PET-OMat-S v1.0.0, corrected to them), in the DFT code, 2 runs (66 atoms): 44 to 57 s each on 8 vCPUs (AMD EPYC 9755).", "r²SCAN+rVV10 points that relax a cluster (first steps chosen on PET-MAD-S v1.6.0, corrected to them), in the DFT code (66 atoms): 47 s on 8 vCPUs (AMD EPYC 9755).", "r²SCAN+rVV10 points that relax a cluster, with the search for lower states, in the DFT code, 2 runs (66 atoms): 432 to 527 s each on 16 vCPUs (AMD EPYC, Intel Xeon).", "r²SCAN+rVV10 points that relax a cluster, with the search for lower states (first steps chosen on PET-MAD-S v1.6.0, corrected to them), in the DFT code (66 atoms): 162 s on 16 vCPUs (Intel Xeon).", "PBEsol points that relax a cluster, with the search for lower states, in the DFT code (66 atoms): 205 s on 16 vCPUs (Intel Xeon).", "rev-vdW-DF2 points that relax a cluster, with the search for lower states, in the DFT code (66 atoms): 179 s on 16 vCPUs (Intel Xeon).", "HSE06+D3(BJ) single point of a cluster on its slab, with the search for lower states, in the DFT code, 2 runs (66 atoms): 1,087 to 1,696 s each on 32 vCPUs (AMD EPYC 9755, Intel Xeon).", "r²SCAN+rVV10 single points of a cluster lifted off its slab, with the search for lower states, in the DFT code, 2 runs (6 atoms): 271 to 551 s each on 8 vCPUs (AMD EPYC 9755).", "PBEsol points that relax a cluster, with the search for lower states (first steps chosen on PET-MAD-S v1.6.0, corrected to them), in the DFT code (66 atoms): 74 s on 16 vCPUs (AMD EPYC).", "rev-vdW-DF2 points that relax a cluster, with the search for lower states (first steps chosen on PET-MAD-S v1.6.0, corrected to them), in the DFT code (66 atoms): 108 s on 16 vCPUs (Intel Xeon 6975P-C)."]}